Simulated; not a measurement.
{"material": "I4/mmm Ca₄P₂O(101) on Pnma SrZrO₃(010)", "family": "junctions of semiconductors and insulators", "design": {"substrate": "SrZrO3", "film": "Ca4P2O", "fit": 1}, "method": "One abrupt interface between two stoichiometric slabs in vacuum, at 0 K, with the film strained to the substrate. Indices are on the axes of each space group's standard setting. Each crystal was relaxed beforehand in r²SCAN+rVV10 in VASP. The learned potential PET-MAD ranked its faces and endings, and with D3 chose the arrangement, and but for magnetic metals and some other magnets set the film's thinning and inner displacements and each slab's far face, which DFT holds as they are. r²SCAN+rVV10 in our DFT code (PAW, 480 eV, dipole correction) relaxed up to 6 Å on each side of the interface, and the same atoms of each slab alone, for up to three pairs of endings. The values are those of the pair with the highest work of separation less the cost of its two cuts, which is the potential's less what the bare slabs gain in DFT. Band edges are those of the unstrained bulk crystals in HSE06, plus any spin–orbit shift from r²SCAN in VASP, lined up by the atoms' potentials in each slab's middle, and followed to the interface along any field there.", "check_against_measurements": {"summary": "The valence offsets were compared with published measurements on 103 pairs, whatever face was measured, and the conduction offsets on 40, many of them derived from measured gaps. They were 0.91 and 0.93 eV off (root mean square). Half of the valence offsets were within 0.38 eV, but 19 missed by over 1 eV, and the worst by 3.9 eV. Sorted afterwards, those with a face that is said to be made neutral by a partly filled plane, or with a warning of a field, did no better than predicting no change, and those with a gap of over 6 eV were about 1.2 eV off. The work and the dipole are unchecked. About a fifth of the library was added after this comparison: most of its magnets, ordered alloys and semimetals, every crystal of over 24 atoms, and those with Pr, Nd or a noble gas.", "properties": {"valence offset": {"bar": "missed, with a mean error in a change of 0.92 eV, against a bar of 0.35 and 1.76 for predicting no change", "least_change_taken_as_resolved": "0.95 eV"}, "conduction offset": {"bar": "missed, with a mean error in a change of 0.70 eV, against a bar of 0.35 and 1.42 for predicting no change", "least_change_taken_as_resolved": "0.95 eV"}}}, "known_limit": "Our DFT code often warns that a k-mesh, which is shifted off Γ, lacks the crystal's symmetry. For 107 bulk crystals with that warning, the HSE06 gaps were within 0.1 eV of VASP's. Its effect on the slabs is untested.", "warnings": ["Nothing tests how far the two crystals would react in time, or whether this interface could be grown. Other faces, endings or oxygen contents can give very different values."], "caution": "Some of these results are doubtful; see the notes after them.", "substrate": {"formula": "SrZrO3", "space_group": "Pnma", "lattice_lengths_A": [5.826, 8.203, 5.782], "face": "(010)", "cells_in_the_ending": 1, "outer_planes_before_relaxing": "O₂, Zr₂ at 0.3 Å, O₂ at 0.6 Å, Sr₂O₂ at 2.4 Å", "on_the_relaxed_bare_face": "each element's outermost atom lies at a depth of 0.0 Å for O, 0.3 Å for Zr and 2.1 Å for Sr", "hse06_gap_eV": 5.3, "r2scan_rvv10_gap_without_spin_orbit_coupling_eV": 4.28, "spin_orbit_coupling_included": true, "bare_ionisation_energy_eV": 6.73, "bare_electron_affinity_eV": 1.42}, "film": {"formula": "Ca4P2O", "space_group": "I4/mmm", "lattice_lengths_A": [4.483, 4.483, 15.008], "face": "(101)", "cells_in_the_ending": 1, "outer_planes_before_relaxing": "Ca, P at 0.8 Å, Ca at 1.4 Å, P at 2.0 Å", "on_the_relaxed_bare_face": "each element's outermost atom lies at a depth of 0.0 Å for Ca, 0.6 Å for P and 3.0 Å for O", "note": "The lattice lengths are the unstrained crystal's, and the bare levels the strained film's.", "hse06_gap_eV": 2.04, "r2scan_rvv10_gap_without_spin_orbit_coupling_eV": 1.58, "spin_orbit_coupling_included": false, "bare_ionisation_energy_eV": 3.1, "bare_electron_affinity_eV": 1.06}, "fit": "3 cells of Ca₄P₂O(101) on 3 of SrZrO₃(010), with [11-1] along [101], in 101.1 Å² and 255 atoms; the film is strained by +1.0% and −5.0% in the plane and +0.8% along its normal", "values": {"valence_offset_eV": 3.55, "conduction_offset_eV": 0.28, "work_of_separation_J_per_m2": 1.68, "shortest_distance_across_A": 2.34, "interface_dipole_eV": -0.08, "alignment": "staggered (type II), with the lower conduction edge in SrZrO₃ and the higher valence edge in Ca₄P₂O"}, "standard_errors": {"work_of_separation_J_per_m2": 0.02, "valence_offset_eV": 0.28, "conduction_offset_eV": 0.28, "interface_dipole_eV": 0.56, "shortest_distance_across_A": 0.16}, "definitions": {"valence_offset_eV": "The film's valence edge less the substrate's.", "conduction_offset_eV": "The film's conduction edge less the substrate's.", "work_of_separation_J_per_m2": "The energy to part the interface into two relaxed slabs, with the film still strained.", "shortest_distance_across_A": "The shortest distance between an atom of the substrate and one of the film.", "interface_dipole_eV": "How far joining raises the film's levels against the substrate's, from where a common vacuum level puts them.", "standard_errors": "Rough allowances for tied endings, a field in a slab, charge in r²SCAN's bands or a semimetal's gap on the k-mesh. They aren't statistical, and leave out the method's own error."}, "search": ["the learned potential PET-MAD, with D3's dispersion, relaxed 64 placings of 4 pairs of endings, and has a work of separation of 1.73 J/m² for this one", "SrZrO₃ ends, before relaxing and in one cell of its face, in O₂, Zr₂ at 0.3 Å, O₂ at 0.6 Å, Sr₂O₂ at 2.4 Å", "Ca₄P₂O ends, before relaxing and in one cell of its face, in Ca, P at 0.8 Å, Ca at 1.4 Å, P at 2.0 Å"], "other_endings": ["in the same DFT with Ca₄P₂O ending in CaO, Ca at 0.7 Å, P at 1.6 Å, Ca at 2.1 Å, which ranks 0.03 J/m² behind: valence offset +2.98 eV, conduction offset −0.29 eV, dipole −1.20 eV and work of separation 1.64 J/m², with a bare ionisation energy of 2.55 eV for Ca₄P₂O and O–Zr nearest across (its joined cell's furthest atom, of Ca, moved 2.12 Å; less sure, for a rearranged joined cell and the start of a reaction or of mixing)", "in the same DFT with SrZrO₃ ending in Sr₂O₂, O₂ at 1.7 Å, Zr₂ at 2.1 Å, O₂ at 2.4 Å, which ranks 0.51 J/m² behind: valence offset +3.28 eV, conduction offset +0.01 eV, dipole +1.10 eV and work of separation 1.18 J/m², with a bare ionisation energy of 5.27 eV for SrZrO₃ and Ca–O nearest across (its joined cell's furthest atom, of Ca, moved 0.93 Å)", "another pair of endings ties with the first, in this ranking or in the potential's alone, so its values could have come first"], "bonding": "shortest distance across 2.34 Å (Ca–O, the film's atom first); contacts within 1.17 times their covalent radii and 0.7 Å of both atoms' shortest: Ca–O 12.9 per nm² at 2.34–2.77 Å, P–Zr 4.9 per nm² at 2.62–3.01 Å", "structure": {"cell_A": [[5.782, 5.826, 0.0], [-11.564, 5.826, 0.0], [0.0, 0.0, 56.0]], "symbols": "Sr Sr O O O O Zr Zr O O Sr Sr O O O O Zr Zr O O Sr Sr O O O O Zr Zr O O Sr Sr O O O O Zr Zr O O Sr Sr O O O O Zr Zr O O Sr Sr O O O O Zr Zr O O Sr Sr O O O O Zr Zr O O Sr Sr O O O O Zr Zr O O Sr Sr O O O O Zr Zr O O Sr Sr O O O O Zr Zr O O Sr Sr O O O O Zr Zr O O Sr Sr O O O O Zr Zr O O Sr Sr O O O O Zr Zr O O Sr Sr O O O O Zr Zr O O Sr Sr O O O O Zr Zr O O Ca O Ca P Ca P Ca Ca O Ca P Ca P Ca Ca O Ca P Ca P Ca Ca O Ca P Ca P Ca Ca O Ca P Ca P Ca Ca O Ca P Ca P Ca Ca O Ca P Ca P Ca Ca O Ca P Ca P Ca Ca O Ca P Ca P Ca Ca O Ca P Ca P Ca Ca O Ca P Ca P Ca Ca O Ca P Ca P Ca Ca O Ca P Ca P Ca Ca O Ca P Ca P Ca Ca O Ca P Ca P Ca", "substrate_atoms": 150, "positions_from_the_learned_potential_A": [[-2.77, 6.06, 7.72], [-5.89, 8.98, 7.72], [-2.51, 8.56, 7.57], [-6.16, 5.65, 7.57], [-4.62, 7.56, 9.32], [-4.05, 10.48, 9.32], [-5.77, 5.85, 9.57], [-2.9, 8.76, 9.57], [-6.95, 4.08, 9.88], [-1.72, 7.0, 9.87], [-8.65, 5.64, 11.68], [-0.02, 8.55, 11.68], [-3.3, 8.86, 11.67], [-5.37, 5.94, 11.67], [-1.66, 7.06, 13.4], [-7.01, 4.15, 13.4], [-2.89, 8.74, 13.71], [-5.78, 5.83, 13.71], [-4.12, 10.41, 14.02], [-4.55, 7.5, 14.02], [-2.93, 6.0, 15.76], [-5.75, 8.92, 15.76], [-2.47, 8.63, 15.76], [-6.2, 5.72, 15.76], [-4.55, 7.5, 17.5], [-4.12, 10.41, 17.5], [-5.78, 5.83, 17.81], [-2.89, 8.74, 17.81], [-7.01, 4.15, 18.12], [-1.66, 7.06, 18.12], [-8.64, 5.65, 19.86], [-0.04, 8.56, 19.86], [-3.31, 8.85, 19.86], [-5.36, 5.93, 19.86], [-1.69, 7.08, 21.7], [-7.02, 4.15, 21.6], [-2.92, 8.75, 21.9], [-5.76, 5.78, 21.89], [-4.12, 10.46, 22.18], [-4.54, 7.49, 22.14], [-2.91, 5.97, 23.92], [-5.93, 8.71, 23.79], [-2.61, 8.93, 24.02], [-6.12, 5.69, 23.97], [-4.47, 7.43, 25.24], [-4.21, 10.43, 26.46], [-5.74, 5.96, 26.05], [-3.01, 8.65, 26.06], [-6.97, 4.14, 26.27], [-1.66, 7.1, 26.16], [-8.56, 6.06, 7.72], [-0.11, 3.15, 7.72], [-8.29, 8.56, 7.57], [5.4, 5.65, 7.57], [1.16, 1.74, 9.32], [1.73, 4.65, 9.32], [0.01, 0.02, 9.57], [2.88, 2.93, 9.57], [-6.95, 9.91, 9.88], [-7.51, 7.0, 9.87], [2.91, 5.64, 11.68], [-5.8, 8.55, 11.68], [2.48, 3.03, 11.67], [-11.15, 5.94, 11.67], [-7.45, 7.06, 13.4], [-7.01, 9.98, 13.4], [2.89, 2.91, 13.71], [0.0, 0.0, 13.71], [1.66, 4.59, 14.02], [1.23, 1.67, 14.02], [-8.71, 6.0, 15.76], [0.04, 3.09, 15.76], [-8.25, 8.63, 15.76], [5.36, 5.72, 15.76], [1.23, 1.67, 17.5], [1.66, 4.59, 17.5], [0.0, 0.0, 17.81], [2.89, 2.91, 17.81], [-7.01, 9.98, 18.12], [-7.45, 7.06, 18.12], [2.93, 5.65, 19.86], [-5.82, 8.56, 19.86], [2.47, 3.02, 19.86], [-11.14, 5.93, 19.86], [-7.42, 7.08, 21.65], [-7.02, 10.01, 21.8], [2.84, 2.88, 21.9], [-11.52, 5.86, 21.86], [1.68, 4.61, 22.21], [1.12, 1.78, 22.01], [-8.62, 5.88, 24.02], [0.1, 3.05, 23.94], [-8.51, 8.44, 23.94], [-0.05, 0.31, 24.01], [1.26, 1.71, 26.2], [1.64, 4.53, 25.58], [-0.03, 0.07, 25.97], [3.02, 3.04, 26.05], [-7.0, 10.1, 25.58], [-7.47, 7.02, 26.07], [3.01, 6.06, 7.72], [-5.89, 3.15, 7.72], [-2.51, 2.74, 7.57], [-0.38, 5.65, 7.57], [1.16, 7.56, 9.32], [-4.05, 4.65, 9.32], [0.01, 5.85, 9.57], [-2.9, 2.93, 9.57], [-1.17, 4.08, 9.88], [-1.72, 1.17, 9.87], [-2.87, 5.64, 11.68], [-0.02, 2.73, 11.68], [-3.3, 3.03, 11.67], [0.41, 5.94, 11.67], [-1.66, 1.24, 13.4], [-1.23, 4.15, 13.4], [-2.89, 2.91, 13.71], [-0.0, 5.83, 13.71], [-4.12, 4.59, 14.02], [1.23, 7.5, 14.02], [2.86, 6.0, 15.76], [-5.75, 3.09, 15.76], [-2.47, 2.81, 15.76], [-0.42, 5.72, 15.76], [1.23, 7.5, 17.5], [-4.12, 4.59, 17.5], [-0.0, 5.83, 17.81], [-2.89, 2.91, 17.81], [-1.23, 4.15, 18.12], [-1.66, 1.24, 18.12], [-2.86, 5.65, 19.86], [-0.04, 2.74, 19.86], [-3.31, 3.02, 19.86], [0.42, 5.93, 19.86], [-1.71, 1.18, 21.63], [-1.24, 4.13, 21.65], [-2.92, 2.88, 21.9], [0.01, 5.82, 21.92], [-4.1, 4.56, 22.23], [1.18, 7.52, 22.22], [2.99, 5.88, 23.88], [-5.87, 3.11, 24.04], [-2.5, 2.63, 23.98], [-0.41, 5.7, 23.95], [1.17, 7.5, 25.74], [-4.09, 4.55, 25.81], [0.08, 5.79, 25.97], [-2.94, 2.81, 25.94], [-1.28, 4.08, 26.07], [-1.68, 1.19, 26.47], [-1.67, 2.24, 48.43], [-3.91, 2.62, 48.29], [0.96, 6.7, 47.17], [-0.57, 4.34, 46.64], [-3.34, 3.66, 46.25], [3.37, 6.67, 45.55], [-1.89, 6.24, 44.69], [-1.18, 3.1, 44.0], [-3.12, 4.04, 44.0], [1.48, 7.74, 43.26], [0.08, 5.41, 42.44], [-2.78, 4.65, 41.85], [-1.79, 1.96, 41.26], [-1.26, 7.39, 40.44], [-0.54, 4.24, 39.68], [-2.47, 5.21, 39.68], [-3.67, 3.03, 38.93], [0.71, 6.52, 38.11], [-2.15, 5.77, 37.52], [-1.15, 3.07, 36.93], [-0.63, 8.5, 36.11], [0.09, 5.35, 35.35], [-1.84, 6.32, 35.35], [-3.04, 4.15, 34.6], [1.34, 7.64, 33.78], [-1.52, 6.88, 33.19], [-0.51, 4.09, 32.69], [-1.8, 1.7, 31.73], [0.87, 6.84, 30.85], [-1.22, 7.34, 31.11], [-2.18, 5.15, 30.65], [-3.25, 3.0, 28.97], [-0.22, 8.7, 27.97], [0.08, 5.52, 28.58], [-0.24, 2.83, 27.73], [-9.38, 6.12, 48.43], [-0.05, 0.67, 48.29], [-6.75, 10.59, 47.17], [-8.28, 8.22, 46.64], [0.51, 1.72, 46.25], [-4.34, 10.56, 45.55], [1.96, 4.3, 44.69], [-8.89, 6.99, 44.0], [0.73, 2.1, 44.0], [5.34, 5.8, 43.26], [-7.63, 9.29, 42.44], [1.07, 2.71, 41.85], [-9.5, 5.84, 41.26], [2.59, 5.44, 40.44], [-8.25, 8.12, 39.68], [1.39, 3.27, 39.68], [0.19, 1.09, 38.93], [-7.0, 10.41, 38.11], [1.7, 3.82, 37.52], [-8.86, 6.95, 36.93], [3.23, 6.56, 36.11], [-7.61, 9.24, 35.35], [2.02, 4.38, 35.35], [0.82, 2.2, 34.6], [5.19, 5.69, 33.78], [2.34, 4.94, 33.19], [-8.28, 8.0, 32.66], [-9.6, 5.53, 31.69], [-7.04, 10.27, 31.04], [2.68, 5.61, 31.01], [1.44, 3.34, 30.56], [0.16, 0.73, 29.51], [3.04, 6.04, 28.5], [-8.08, 9.0, 28.61], [-8.81, 6.26, 27.84], [-5.53, 4.18, 48.43], [-7.76, 4.56, 48.29], [-2.9, 8.64, 47.17], [-4.42, 6.28, 46.64], [-7.2, 5.6, 46.25], [-0.48, 8.62, 45.55], [-5.75, 8.18, 44.69], [-5.03, 5.05, 44.0], [-6.98, 5.99, 44.0], [-2.37, 9.69, 43.26], [-3.78, 7.35, 42.44], [-6.64, 6.6, 41.85], [-5.64, 3.9, 41.26], [-5.12, 9.33, 40.44], [-4.39, 6.18, 39.68], [-6.32, 7.15, 39.68], [-7.52, 4.97, 38.93], [-3.15, 8.46, 38.11], [-6.0, 7.71, 37.52], [-5.01, 5.01, 36.93], [-4.48, 10.44, 36.11], [-3.76, 7.3, 35.35], [-5.69, 8.26, 35.35], [-6.89, 6.09, 34.6], [-2.52, 9.58, 33.78], [-5.37, 8.82, 33.19], [-4.39, 6.04, 32.64], [-6.05, 3.77, 31.95], [-3.15, 8.22, 30.63], [-5.13, 9.22, 30.95], [-6.32, 7.06, 30.46], [-7.61, 4.65, 29.7], [-5.22, 9.71, 28.63], [-4.44, 7.15, 28.23], [-2.61, 5.43, 27.5]], "relaxed_positions_A": [[-2.77, 6.06, 7.72], [-5.89, 8.98, 7.72], [-2.51, 8.56, 7.57], [-6.16, 5.65, 7.57], [-4.62, 7.56, 9.32], [-4.05, 10.48, 9.32], [-5.77, 5.85, 9.57], [-2.9, 8.76, 9.57], [-6.95, 4.08, 9.88], [-1.72, 7.0, 9.87], [-8.65, 5.64, 11.68], [-0.02, 8.55, 11.68], [-3.3, 8.86, 11.67], [-5.37, 5.94, 11.67], [-1.66, 7.06, 13.4], [-7.01, 4.15, 13.4], [-2.89, 8.74, 13.71], [-5.78, 5.83, 13.71], [-4.12, 10.41, 14.02], [-4.55, 7.5, 14.02], [-2.93, 6.0, 15.76], [-5.75, 8.92, 15.76], [-2.47, 8.63, 15.76], [-6.2, 5.72, 15.76], [-4.55, 7.5, 17.5], [-4.12, 10.41, 17.5], [-5.78, 5.83, 17.81], [-2.89, 8.74, 17.81], [-7.01, 4.15, 18.12], [-1.66, 7.06, 18.12], [-8.64, 5.65, 19.86], [-0.04, 8.56, 19.86], [-3.31, 8.85, 19.86], [-5.36, 5.93, 19.86], [-1.68, 7.08, 21.67], [-7.02, 4.16, 21.58], [-2.92, 8.75, 21.92], [-5.76, 5.78, 21.9], [-4.1, 10.47, 22.16], [-4.54, 7.49, 22.13], [-2.91, 5.96, 23.92], [-5.94, 8.68, 23.79], [-2.61, 8.93, 24.02], [-6.12, 5.71, 23.96], [-4.46, 7.44, 25.23], [-4.22, 10.43, 26.46], [-5.73, 5.95, 26.06], [-3.02, 8.65, 26.07], [-6.97, 4.15, 26.26], [-1.66, 7.12, 26.18], [-8.56, 6.06, 7.72], [-0.11, 3.15, 7.72], [-8.29, 8.56, 7.57], [5.4, 5.65, 7.57], [1.16, 1.74, 9.32], [1.73, 4.65, 9.32], [0.01, 0.02, 9.57], [2.88, 2.93, 9.57], [-6.95, 9.91, 9.88], [-7.51, 7.0, 9.87], [2.91, 5.64, 11.68], [-5.8, 8.55, 11.68], [2.48, 3.03, 11.67], [-11.15, 5.94, 11.67], [-7.45, 7.06, 13.4], [-7.01, 9.98, 13.4], [2.89, 2.91, 13.71], [0.0, 0.0, 13.71], [1.66, 4.59, 14.02], [1.23, 1.67, 14.02], [-8.71, 6.0, 15.76], [0.04, 3.09, 15.76], [-8.25, 8.63, 15.76], [5.36, 5.72, 15.76], [1.23, 1.67, 17.5], [1.66, 4.59, 17.5], [0.0, 0.0, 17.81], [2.89, 2.91, 17.81], [-7.01, 9.98, 18.12], [-7.45, 7.06, 18.12], [2.93, 5.65, 19.86], [-5.82, 8.56, 19.86], [2.47, 3.02, 19.86], [-11.14, 5.93, 19.86], [-7.41, 7.09, 21.63], [-7.02, 10.01, 21.79], [2.84, 2.88, 21.9], [-11.52, 5.86, 21.88], [1.68, 4.62, 22.22], [1.11, 1.8, 21.98], [-8.61, 5.87, 24.06], [0.1, 3.05, 23.96], [-8.53, 8.42, 23.94], [-0.04, 0.34, 24.01], [1.25, 1.71, 26.19], [1.63, 4.51, 25.58], [-0.04, 0.06, 25.98], [3.02, 3.04, 26.05], [-7.03, 10.12, 25.52], [-7.46, 7.02, 26.07], [3.01, 6.06, 7.72], [-5.89, 3.15, 7.72], [-2.51, 2.74, 7.57], [-0.38, 5.65, 7.57], [1.16, 7.56, 9.32], [-4.05, 4.65, 9.32], [0.01, 5.85, 9.57], [-2.9, 2.93, 9.57], [-1.17, 4.08, 9.88], [-1.72, 1.17, 9.87], [-2.87, 5.64, 11.68], [-0.02, 2.73, 11.68], [-3.3, 3.03, 11.67], [0.41, 5.94, 11.67], [-1.66, 1.24, 13.4], [-1.23, 4.15, 13.4], [-2.89, 2.91, 13.71], [0.0, 5.83, 13.71], [-4.12, 4.59, 14.02], [1.23, 7.5, 14.02], [2.86, 6.0, 15.76], [-5.75, 3.09, 15.76], [-2.47, 2.81, 15.76], [-0.42, 5.72, 15.76], [1.23, 7.5, 17.5], [-4.12, 4.59, 17.5], [0.0, 5.83, 17.81], [-2.89, 2.91, 17.81], [-1.23, 4.15, 18.12], [-1.66, 1.24, 18.12], [-2.86, 5.65, 19.86], [-0.04, 2.74, 19.86], [-3.31, 3.02, 19.86], [0.42, 5.93, 19.86], [-1.71, 1.19, 21.61], [-1.24, 4.14, 21.64], [-2.91, 2.88, 21.92], [0.01, 5.83, 21.93], [-4.1, 4.58, 22.22], [1.17, 7.54, 22.2], [2.99, 5.88, 23.91], [-5.86, 3.1, 24.06], [-2.5, 2.64, 23.98], [-0.42, 5.73, 23.95], [1.18, 7.49, 25.74], [-4.09, 4.55, 25.81], [0.08, 5.79, 25.98], [-2.94, 2.82, 25.97], [-1.28, 4.09, 26.07], [-1.68, 1.19, 26.48], [-1.67, 2.23, 48.47], [-3.9, 2.61, 48.33], [0.96, 6.69, 47.21], [-0.57, 4.33, 46.68], [-3.34, 3.65, 46.29], [3.37, 6.66, 45.59], [-1.89, 6.23, 44.73], [-1.18, 3.1, 44.05], [-3.12, 4.03, 44.04], [1.48, 7.74, 43.3], [0.08, 5.4, 42.48], [-2.78, 4.64, 41.89], [-1.78, 1.95, 41.3], [-1.26, 7.38, 40.48], [-0.54, 4.23, 39.72], [-2.47, 5.2, 39.72], [-3.67, 3.02, 38.97], [0.71, 6.51, 38.15], [-2.15, 5.76, 37.56], [-1.15, 3.06, 36.97], [-0.63, 8.49, 36.15], [0.1, 5.34, 35.39], [-1.83, 6.31, 35.39], [-3.04, 4.14, 34.64], [1.34, 7.63, 33.82], [-1.52, 6.87, 33.23], [-0.5, 4.09, 32.73], [-1.79, 1.69, 31.8], [0.87, 6.84, 30.88], [-1.22, 7.33, 31.14], [-2.18, 5.14, 30.7], [-3.26, 3.01, 28.96], [-0.24, 8.69, 27.97], [0.08, 5.52, 28.6], [-0.21, 2.83, 27.73], [-9.38, 6.11, 48.47], [-0.05, 0.66, 48.33], [-6.75, 10.58, 47.21], [-8.28, 8.21, 46.68], [0.51, 1.71, 46.29], [-4.34, 10.55, 45.59], [1.96, 4.29, 44.73], [-8.89, 6.98, 44.05], [0.73, 2.09, 44.04], [5.34, 5.79, 43.3], [-7.63, 9.28, 42.48], [1.08, 2.7, 41.89], [-9.49, 5.83, 41.3], [2.6, 5.44, 40.48], [-8.24, 8.11, 39.72], [1.39, 3.26, 39.72], [0.19, 1.08, 38.97], [-7.0, 10.4, 38.15], [1.71, 3.82, 37.56], [-8.86, 6.94, 36.97], [3.23, 6.55, 36.15], [-7.61, 9.23, 35.39], [2.02, 4.37, 35.39], [0.82, 2.19, 34.64], [5.2, 5.68, 33.82], [2.34, 4.93, 33.23], [-8.26, 8.02, 32.69], [-9.6, 5.55, 31.74], [-7.04, 10.27, 31.07], [2.68, 5.62, 31.04], [1.44, 3.33, 30.59], [0.17, 0.74, 29.54], [3.05, 6.05, 28.55], [-8.06, 9.01, 28.62], [-8.8, 6.27, 27.85], [-5.52, 4.17, 48.47], [-7.76, 4.55, 48.33], [-2.9, 8.64, 47.21], [-4.42, 6.27, 46.68], [-7.2, 5.59, 46.29], [-0.48, 8.61, 45.59], [-5.75, 8.17, 44.73], [-5.03, 5.04, 44.05], [-6.98, 5.98, 44.04], [-2.37, 9.68, 43.3], [-3.78, 7.34, 42.48], [-6.63, 6.59, 41.89], [-5.64, 3.89, 41.3], [-5.11, 9.32, 40.48], [-4.39, 6.17, 39.72], [-6.32, 7.14, 39.72], [-7.52, 4.96, 38.97], [-3.15, 8.45, 38.15], [-6.0, 7.7, 37.56], [-5.01, 5.0, 36.97], [-4.48, 10.43, 36.15], [-3.76, 7.29, 35.39], [-5.69, 8.25, 35.39], [-6.89, 6.08, 34.64], [-2.51, 9.57, 33.82], [-5.37, 8.81, 33.23], [-4.38, 6.04, 32.66], [-6.06, 3.77, 32.0], [-3.15, 8.22, 30.67], [-5.13, 9.2, 30.97], [-6.31, 7.05, 30.48], [-7.61, 4.64, 29.71], [-5.18, 9.72, 28.67], [-4.45, 7.17, 28.23], [-2.61, 5.44, 27.52]], "largest_force_eV_per_A": 0.017}, "notes_on_the_results": {"warnings": ["The joined cell has rearranged, moving an atom of Ca in Ca₄P₂O by 2.6 Å, and another search could end elsewhere.", "The crystals have begun to react or mix, and the values include that. These atoms have lost at least half of their shortest bonds to their own crystal, and are bonded to the other: 1 Ca of Ca₄P₂O (from O to O)."]}, "run_times": ["structure search with the learned potential PET-MAD and D3 (255 atoms): 777 s on 16 vCPUs (AMD EPYC).", "r²SCAN+rVV10 potentials and edges of a bulk crystal in our DFT code, 2 runs (7 to 20 atoms): 5 to 7 s each on 16 vCPUs (AMD EPYC).", "HSE06 band edges of a bulk crystal in our DFT code (20 atoms): 8 s on 60 vCPUs (AMD EPYC).", "HSE06 band edges of a bulk crystal in our DFT code (7 atoms): 6 s on 16 vCPUs (AMD EPYC).", "r²SCAN+rVV10 relaxation of a slab in our DFT code, 7 runs (105 to 255 atoms): 137 to 2,015 s each on 16 vCPUs (Intel Xeon).", "r²SCAN+rVV10 single point of a slab in our DFT code, 3 runs (255 atoms): 362 to 541 s each on 60 vCPUs (Intel Xeon).", "r²SCAN+rVV10 single point of a slab in our DFT code, 4 runs (105 to 150 atoms): 124 to 261 s each on 16 vCPUs (Intel Xeon)."]}